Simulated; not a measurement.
{"step": "CCCHO* → CHCC* + O*", "face": "Rh(100)", "method": "r²SCAN+rVV10 single points in two plane-wave PAW programs, our DFT code and VASP 6.6.1 (at 600 eV, mostly on its GW or hard potentials, with real-space projectors and from a rough start in RPBE), on a saddle and the minima on its two sides, as rev-vdW-DF2 made them from a learned potential's path. They share the slab of 80 atoms, the k-mesh and the smearing. Both values are without spin, so that they can be compared. rev-vdW-DF2 found no moment at the saddle, though r²SCAN may have a lower, magnetic state. The minima needn't be the lowest states of the reactants and products, and a star marks what is adsorbed. This tests the programs, and says nothing of the functional's own error.", "bonded": {"before": "C to 4 Rh; C to 2 Rh; C to 1 Rh; O to 2 Rh", "top": "C to 3 Rh; C to 2 Rh; C to 1 Rh; O to 2 Rh", "after": "C to 2 Rh (×3); O to 4 Rh"}, "top_above_the_minimum_before_it_eV": {"our DFT code": 1.377, "VASP": 1.377, "difference": "0.000 eV, 0.0% of their mean size"}, "top_above_the_minimum_after_it_eV": {"our DFT code": 0.881, "VASP": 0.879, "difference": "0.002 eV, 0.2% of their mean size"}, "run_times": ["r²SCAN+rVV10 single point on a slab in our DFT code, with a search for lower electronic states, 3 runs (85 atoms): 275 to 407 s each on 16 vCPUs (AMD EPYC, Intel Xeon)."]}